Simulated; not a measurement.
{"formula": "Fe3Al4", "space_group": "C2/m", "property": "magnetic ground state among collinear orders", "method": {"name": "r²SCAN", "program": "dft", "known_error": "On metals of V to Ni other than oxides and halides in our tests, it told rightly whether a magnet has a net moment or is an antiferromagnet in 82 of 96, made strong magnets' net moments 14% too large on average, and gave moments to 13 of 22 that have no magnetic order. Its competing phases and elements may have used one too. Put on one zero, their energies agreed within 0.13 meV per atom in nine of ten, but about one magnetic run in fifty ended in another state."}, "notes": ["The moments are spins alone, and a site's is that within a sphere whose radius is about 0.4 of its atom's shortest bond.", "A label such as Fe1 counts that element's sites, in the structure's order.", "r²SCAN can give a metal moments that are too large, or that the real one lacks, and can choose the wrong order."], "caution": "Some of these results are doubtful; see the notes after them.", "structure": {"cell": {"a": 10.154, "b": 7.55, "c": 7.694, "beta": 106.46}, "sites": [["Fe", "2a", 0, 0, 0], ["Fe", "4i", 0.218, 0, 0.6437], ["Fe", "4i", 0.4873, 0, 0.3011], ["Fe", "8j", 0.1311, 0.2031, 0.843], ["Al", "4i", 0.0449, 0, 0.3488], ["Al", "4i", 0.2625, 0, 0.0814], ["Al", "8j", 0.1119, 0.299, 0.1508], ["Al", "8j", 0.1458, 0.319, 0.5425]], "relaxed_in": "r²SCAN", "starting_structure": "a guess, made by putting other elements into another crystal's structure, and relaxing or resizing it with learned potentials"}, "values": {"magnetic_order": "antiferromagnetic", "kind_of_order_is_decided_in_this_method": false, "net_moment_μB_per_formula_unit": 0.0, "site_moments_μB": {"Fe1": [2.41, -2.41], "Fe2": [2.17, -2.17], "Fe3": [2.05, -2.05], "Fe4": [2.39, -2.39], "Al2": [0.07, -0.07], "Al3": [0.07, -0.07]}, "list_of_orders": [{"order": "the ground state's order (spins opposed in none of the Fe2–Fe4 pairs at 2.48 Å, none of the Fe1–Fe4 pairs at 2.54 Å, none of the Fe2–Fe3 pairs at 2.91 Å and all of the Fe3–Fe3 pairs at 3.00 Å)", "energy_meV_per_magnetic_atom": -1.4}, {"order": "parallel spins", "energy_meV_per_magnetic_atom": 0}, {"order": "spins opposed in none of the Fe2–Fe4 pairs at 2.48 Å, none of the Fe1–Fe4 pairs at 2.54 Å, all of the Fe2–Fe3 pairs at 2.91 Å and none of the Fe3–Fe3 pairs at 3.00 Å", "energy_meV_per_magnetic_atom": 41}, {"order": "spins opposed in all of the Fe2–Fe4 pairs at 2.48 Å, none of the Fe1–Fe4 pairs at 2.54 Å, none of the Fe2–Fe3 pairs at 2.91 Å and none of the Fe3–Fe3 pairs at 3.00 Å", "energy_meV_per_magnetic_atom": 169}]}, "ground_state": {"method": "r²SCAN", "program": "dft", "energy_above_hull_meV_per_atom": 0}, "notes_on_the_results": {"notes": ["By their coarse meshes of k-points, the list's energies can be several meV off.", "The magnetic order is undecided, since the lowest states are too close to rank with confidence. One of them has a net moment of 5.9 μB per formula unit, and the values are for another. Spins are parallel out to 2.98 Å, and opposed in all of the Fe3–Fe3 pairs at 3.00 Å and in none of the Fe4–Fe4 pairs at 3.07 Å.", "This is the lowest state found from 39 collinear starts. The list's distances and energies, per Fe, are from rougher runs with fewer k-points, on the structure relaxed from parallel spins. With the two compared states relaxed and with the full k-points, this state lies 2.9 meV per Fe below parallel spins. The list leaves out further states, from +58 up."]}}